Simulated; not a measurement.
{"formula": "La7Ni2Te2", "space_group": "Imm2", "property": "magnetic ground state among collinear orders", "method": {"name": "r²SCAN", "program": "dft", "known_error": "On metals with no moment on V to Ni or in an f shell in our tests, it told rightly whether a magnet has a net moment or is an antiferromagnet in 4 of 7, gave moments to 7 of 18 that have no magnetic order, and made weak magnets' moments several times too large. Its competing phases and elements may have used any of our builds. Put on one zero, their energies agreed within 0.13 meV per atom in nine of ten, but about one magnetic run in fifty ended in another state."}, "notes": ["The moments are spins alone, and a site's is that within a sphere whose radius is about 0.4 of its atom's shortest bond.", "A label such as La1 counts that element's sites, in the structure's order.", "The values with spin–orbit coupling rest on a further run, with no atom moved and the spins started along c. All the others leave it out.", "The polarisation is averaged over about 0.1 eV.", "r²SCAN can give a metal moments that are too large, or that the real one lacks, and can choose the wrong order."], "caution": "Some of these results are doubtful; see the notes after them.", "structure": {"cell": {"a": 4.052, "b": 16.582, "c": 10.178}, "sites": [["La", "2a", 0, 0, 0], ["La", "4d", 0, 0.131, 0.4156], ["La", "4d", 0, 0.3143, 0.607], ["La", "4d", 0, 0.3506, 0.2628], ["Ni", "4d", 0, 0.2399, 0.9283], ["Te", "2a", 0, 0, 0.6691], ["Te", "2b", 0, 0.5, 0.7588]], "relaxed_in": "r²SCAN", "starting_structure": "a guess, made by putting other elements into another crystal's structure, and relaxing or resizing it with learned potentials"}, "values": {"magnetic_order": "ferrimagnetic", "kind_of_order_is_decided_in_this_method": false, "net_moment_μB_per_formula_unit": 0.03, "magnetisation_T": 0.001, "site_moments_μB": {"La1": -0.31, "La2": 0.03, "La3": 0.03, "La4": 0.07}, "spin_polarisation_at_fermi_level_percent": 3, "with_spin_orbit": {"sizes_of_spin_moments_μB": {"La": {"from": 0.03, "to": 0.33}}, "net_spin_moment_μB_per_formula_unit": 0.08}, "without_it_on_the_same_k_points": {"sizes_of_spin_moments_μB": {"La": {"from": 0.02, "to": 0.33}}, "net_spin_moment_μB_per_formula_unit": 0.11}, "list_of_orders": [{"order": "parallel spins on La1", "energy_meV_per_magnetic_atom": 0}, {"order": "no moments", "energy_meV_per_magnetic_atom": 82}]}, "ground_state": {"method": "r²SCAN", "program": "dft", "energy_above_hull_meV_per_atom": 59}, "notes_on_the_results": {"notes": ["A rougher run with slight opposed spins ended close enough in energy to parallel spins that those may not be the lowest, so the kind of order isn't decided.", "By their coarse meshes of k-points, the list's energies can be several meV off.", "The sites' moments are largely cancelled by an opposed spin that is spread over the other atoms and between them.", "This is the lowest state found from five collinear starts. The list's distances and energies, per magnetic atom, are from rougher runs with fewer k-points, on the structure relaxed from parallel spins. With the two compared states relaxed and with the full k-points, the best other state whose large spins aren't parallel lies 65 meV per magnetic atom higher. One rougher run, whose opposed spins are slight within the atomic spheres, ended 7.4 meV per magnetic atom above parallel spins, and isn't counted among the other states. So parallel spins may lead by less or not at all. The atoms that count as magnetic here are 1/7 of the La."]}}